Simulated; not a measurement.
{"formula": "NaCr2CmO8", "space_group": "I-4m2", "property": "orbital make-up of the electronic states", "method": {"name": "r²SCAN, with Löwdin's projections of the states", "program": "our DFT code", "known_error": "In our tests on 61 crystals, our DFT code and VASP agreed within 0.05 eV on a centre and 1 point on a share nine times in ten, but another choice of orbitals often changes a share by 10 to 60% of itself, and typically moves a centre by 0.1 eV, or by 0.3 for an early metal's d and 0.7 for a metal's p."}, "notes": ["Our DFT code projects the states on free atoms' orbitals, made orthogonal by Löwdin's method, and our own script averages over energy, so counts and shares are approximate.", "A shell's centre is the mean energy of the middle 80% of its filled states, over all its element's atoms, and its marks are the means around their 10% and 90% points. Its count includes its share of the bonds, so a formally empty shell has one too.", "What a shell has below the lowest energy that is counted, as in the 2s bands of N, O and F, is left out, so its count can be short.", "Energies are from the valence-band top, and states are counted down to −12 eV. A shell may have gaps between its marks, so its centre is a mean and needn't be a level. Weight in a distant band can pull a mark far out, and the centre too.", "In reality the 5f states of Cm are much changed by spin–orbit coupling and by correlation, which are left out, so their figures are only a rough guide.", "The shares of the highest filled and the lowest empty state are means over any states that are degenerate with them. Those within 0.3 eV can differ, since a flatter band nearby can outweigh that state.", "The rest of the states lies in shells that aren't named, such as most elements' outer s, or in no orbital, as between the atoms. Most metals' empty p shells aren't projected on, so their neighbours' counts and shares take in part of that weight.", "The d shell of Cm is wide enough to take in part of the neighbours' states, so its weight in the filled states can be too high.", "The remaining notes are on the crystal's structure and ground state.", "Nearly all the compounds of Cm from which the hull is built are copies of like elements' compounds, so a missing competing phase is likelier than usual.", "The gap in r²SCAN is typically 20 to 30% too narrow, by our tests.", "With spin–orbit coupling a gap in r²SCAN is usually too narrow, so it needn't be nearer the real one than the gap without.", "r²SCAN can choose the wrong magnetic order, or give one to a crystal that really has none."], "values": {"filled_shells": {"Cr 3d": {"electrons_per_atom": 3.9, "centre_eV": -4.1, "lower_mark_eV": -4.7, "upper_mark_eV": -3.1}, "Cm 6d": {"electrons_per_atom": 1.1, "centre_eV": -3.24, "lower_mark_eV": -4.7, "upper_mark_eV": -1.3}, "Cm 5f": {"electrons_per_atom": 7.1, "centre_eV": -0.52, "lower_mark_eV": -1.9, "upper_mark_eV": -0.1}, "O 2p": {"electrons_per_atom": 4.7, "centre_eV": -2.52, "lower_mark_eV": -4.4, "upper_mark_eV": -0.8}}, "shares_within_0.3_eV_of_the_valence_band_top_percent": {"Cm 5f": 68, "O 2p": 29, "Cr 3d": 1, "Cm 6d": 1, "the rest": 1}, "shares_within_0.3_eV_of_the_conduction_band_bottom_percent": {"Cr 3d": 53, "O 2p": 29, "Cm 6d": 13, "Cm 5f": 1, "the rest": 5}, "shares_of_the_highest_filled_state_percent": {"Cm 5f": 61, "O 2p": 37, "Cm 6d": 1, "Cr 3d": 1, "the rest": 1}, "shares_of_the_lowest_empty_state_percent": {"Cr 3d": 54, "O 2p": 23, "Cm 6d": 18, "the rest": 4}}, "structure": {"cell": {"a": 7.247, "c": 6.295}, "sites": [["Na", "2a", 0, 0, 0], ["Cr", "2b", 0, 0, 0.5], ["Cr", "2c", 0, 0.5, 0.25], ["Cm", "2d", 0, 0.5, 0.75], ["O", "8i", 0.1827, 0, 0.3464], ["O", "8i", 0.3227, 0, 0.9124]], "relaxed_in": "r²SCAN", "starting_structure": "a guess, made by putting other elements into another crystal's structure, with its cell estimated from like compounds, by learned potentials and a fit to DFT's volumes"}, "ground_state": {"method": "r²SCAN", "program": "our DFT code", "energy_above_hull_meV_per_atom": 0, "magnetic_order": "antiferromagnetic"}, "run_times": {"this_property": ["Our DFT code, r²SCAN single point with density of states (24 atoms, 75 k-points, 726-point k-mesh for the density of states, spin-polarised): 4.0 min on 16 vCPUs (Intel Xeon)."]}}